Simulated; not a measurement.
{"series": "Pairs of Mg on a site of Sc with a defect on a site of O in bixbyite Sc2O3, at the charge +1", "what_changes": "the partner", "about": "These values are gathered from the members' own records, and the series may have further members that aren't given here. A pair of members is compared in the methods that have both. The methods disagree on it if two put it in opposite orders, each by more than any stated margin, and it's otherwise too close to tell if one is within that margin. Signs are counted likewise. A percentage is null where the mean size is within the margin. Agreement between methods doesn't show that they're right.", "quantities": [{"quantity": "the relaxation volume with the Fermi level tied to the conduction band's edge, in Å³", "methods_and_checks": ["Plane-wave PAW DFT, from supercells' stresses, with each method on its own lattice. Against measurements, and as a share of their mean size, HSE06 missed the volumes of 12 dopants in Si, Ge, GaAs and diamond by 20% on average, the pressure shifts of 16 levels in Si, Ge, GaAs and InP by 19%, and the traceless dipoles of 6 defects in Si and diamond by 26%, with every clear sign right. Most of those levels' shifts are largely the band's own. No other host was checked, and so no oxide or nitride."], "members": [{"member": "N on a site of O", "HSE06": 2.8, "DD-r²SCAN": 2.4, "r²SCAN": 2.7}, {"member": "a vacancy of O", "HSE06": 1.1, "DD-r²SCAN": 0.9, "r²SCAN": 1.1}], "agreement": {"margin": 0.7, "all methods": {"on_each_member's_sign": {"agree": 2, "disagree": 0}, "on_each_pair's_order": {"agree": 1, "disagree": 0}}, "DD-r²SCAN against HSE06": {"on_each_member's_sign": {"agree": 2, "disagree": 0}, "on_each_pair's_order": {"agree": 1, "disagree": 0}, "mean_difference": -0.3, "mean_absolute_difference_as_percent_of_the_mean_size": 15.4, "mean_absolute_difference_in_changes_between_members_as_percent_of_their_mean_size": 11.8}, "r²SCAN against HSE06": {"on_each_member's_sign": {"agree": 2, "disagree": 0}, "on_each_pair's_order": {"agree": 1, "disagree": 0}, "mean_difference": -0.05, "mean_absolute_difference_as_percent_of_the_mean_size": 2.6, "mean_absolute_difference_in_changes_between_members_as_percent_of_their_mean_size": 5.9}}}]}